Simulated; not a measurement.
{"material": "Cmc2₁ Rb₂S₃(110) on Fd-3m Si(111)", "family": "junctions of semiconductors and insulators", "design": {"substrate": "Si", "film": "Rb2S3", "fit": 1}, "method": "One abrupt interface between two stoichiometric slabs in vacuum, at 0 K, with the film strained to the substrate. Indices are on the axes of each space group's standard setting. Each crystal was relaxed beforehand in r²SCAN+rVV10 in VASP. The learned potential PET-MAD ranked its faces and endings, and with D3 chose the arrangement, and but for magnetic metals and some other magnets set the film's thinning and inner displacements and each slab's far face, which DFT holds as they are. r²SCAN+rVV10 in our DFT code (PAW, 480 eV, dipole correction) relaxed up to 6 Å on each side of the interface, and the same atoms of each slab alone, for up to three pairs of endings. The values are those of the pair with the highest work of separation less the cost of its two cuts, which is the potential's less what the bare slabs gain in DFT. A bare slab of diamond, Si, Ge or SiC is then run again, as a single point, from parallel and opposed spins on its atoms that lack a fourth neighbour. If that lowers it by over 0.02 J/m², the joined cell is run from the same start. A cell that spin lowers by over 0.005 J/m², and leaves with a force of over 0.3 eV/Å, is relaxed again with it, and each cell's lowest state counts. That is done for the first pair of endings, and for any other that trails it by less than the first's bare slabs gain plus 0.15 J/m², and their ranking then counts each joined cell's gain too. Band edges are those of the unstrained bulk crystals in HSE06, plus any spin–orbit shift, lined up by the atoms' potentials in each slab's middle, and followed to the interface along any field there. The spin–orbit shifts of Rb₂S₃ are from r²SCAN in VASP.", "check_against_measurements": {"summary": "The valence offsets were compared with published measurements on 103 pairs, whatever face was measured, and the conduction offsets on 40, many of them derived from measured gaps. They were 0.91 and 0.93 eV off (root mean square). Half of the valence offsets were within 0.38 eV, but 19 missed by over 1 eV, and the worst by 3.9 eV. Sorted afterwards, those with a face that is said to be made neutral by a partly filled plane, or with a warning of a field, did no better than predicting no change, and those with a gap of over 6 eV were about 1.2 eV off. The work and the dipole are unchecked. About a fifth of the library was added after this comparison: most of its magnets, ordered alloys and semimetals, every crystal of over 24 atoms, and those with Pr, Nd or a noble gas.", "properties": {"valence offset": {"bar": "missed, with a mean error in a change of 0.92 eV, against a bar of 0.35 and 1.76 for predicting no change", "least_change_taken_as_resolved": "0.95 eV"}, "conduction offset": {"bar": "missed, with a mean error in a change of 0.70 eV, against a bar of 0.35 and 1.42 for predicting no change", "least_change_taken_as_resolved": "0.95 eV"}}}, "known_limit": "Our DFT code often warns that a k-mesh, which is shifted off Γ, lacks the crystal's symmetry. For 107 bulk crystals with that warning, the HSE06 gaps were within 0.1 eV of VASP's. Its effect on the slabs is untested.", "warnings": ["Nothing tests how far the two crystals would react in time, or whether this interface could be grown. Other faces, endings or oxygen contents can give very different values."], "caution": "Some of these results are doubtful; see the notes after them.", "substrate": {"formula": "Si", "space_group": "Fd-3m", "lattice_lengths_A": [5.431, 5.431, 5.431], "face": "(111)", "cells_in_the_ending": 1, "outer_planes_before_relaxing": "Si, Si at 0.8 Å", "hse06_gap_eV": 1.12, "r2scan_rvv10_gap_without_spin_orbit_coupling_eV": 0.72, "spin_orbit_coupling_included": false, "bare_ionisation_energy_eV": 5.17, "bare_electron_affinity_eV": 4.05}, "film": {"formula": "Rb2S3", "space_group": "Cmc2_1", "lattice_lengths_A": [7.463, 10.368, 7.638], "face": "(110)", "cells_in_the_ending": 1, "outer_planes_before_relaxing": "RbS, S at 1.3 Å, RbS at 2.1 Å, RbS at 3.1 Å", "on_the_relaxed_bare_face": "each element's outermost atom lies at a depth of 0.0 Å for S and 0.0 Å for Rb", "note": "The lattice lengths are the unstrained crystal's, and the bare levels the strained film's.", "hse06_gap_eV": 2.4, "r2scan_rvv10_gap_without_spin_orbit_coupling_eV": 1.59, "spin_orbit_coupling_included": true, "bare_ionisation_energy_eV": 4.16, "bare_electron_affinity_eV": 1.77}, "fit": "1 cell of Rb₂S₃(110) on 4 of Si(111), with [1-10] along [1-21], in 51.1 Å² and 98 atoms; the film is strained by +4.1% and +0.5% in the plane and −1.5% along its normal", "values": {"valence_offset_eV": -0.78, "conduction_offset_eV": 0.49, "work_of_separation_J_per_m2": 0.69, "shortest_distance_across_A": 2.24, "interface_dipole_eV": -1.79, "alignment": "straddling (type I), with the lower conduction edge in Si and the higher valence edge in Si"}, "standard_errors": {}, "definitions": {"valence_offset_eV": "The film's valence edge less the substrate's.", "conduction_offset_eV": "The film's conduction edge less the substrate's.", "work_of_separation_J_per_m2": "The energy to part the interface into two relaxed slabs, with the film still strained.", "shortest_distance_across_A": "The shortest distance between an atom of the substrate and one of the film.", "interface_dipole_eV": "How far joining raises the film's levels against the substrate's, from where a common vacuum level puts them."}, "search": ["the learned potential PET-MAD, with D3's dispersion, relaxed 32 placings, and has a work of separation of 0.70 J/m² for this one", "Si ends, before relaxing and in one cell of its face, in Si, Si at 0.8 Å", "Rb₂S₃ ends, before relaxing and in one cell of its face, in RbS, S at 1.3 Å, RbS at 2.1 Å, RbS at 3.1 Å", "the far face of Si, away from the interface, is capped with hydrogen, which the count of atoms includes"], "other_endings": [], "bonding": "shortest distance across 2.24 Å (S–Si, the film's atom first); contacts within 1.17 times their covalent radii and 0.7 Å of both atoms' shortest: S–Si 2.0 per nm² at 2.24 Å, Rb–Si 9.8 per nm² at 3.36–3.79 Å", "structure": {"cell_A": [[0.0, 6.652, 0.0], [-7.681, 0.0, 0.0], [0.0, 0.0, 57.6]], "symbols": "Si Si Si Si Si Si Si Si Si Si Si Si Si Si Si Si H Si Si Si Si Si Si Si Si Si Si Si Si Si Si Si Si H Si Si Si Si Si Si Si Si Si Si Si Si Si Si Si Si H Si Si Si Si Si Si Si Si Si Si Si Si Si Si Si Si H Rb S S Rb S S Rb S S Rb Rb S S Rb S S Rb S S Rb Rb S S Rb S S Rb S S Rb", "substrate_atoms": 68, "positions_from_the_learned_potential_A": [[-3.83, 0.0, 8.77], [-1.91, 1.11, 9.53], [-1.91, 1.11, 11.88], [-3.83, 2.22, 12.66], [-3.84, 2.22, 15.0], [-3.84, -0.0, 15.79], [-3.84, -0.0, 18.14], [-1.92, 1.11, 18.92], [-1.92, 1.11, 21.28], [-3.84, 2.22, 22.06], [-3.84, 2.22, 24.41], [-3.84, -0.0, 25.2], [-3.85, 6.64, 27.56], [-1.92, 1.12, 28.33], [-2.01, 1.15, 30.71], [-3.86, 2.2, 31.72], [-3.83, 0.01, 7.28], [-5.75, 3.33, 8.77], [-3.83, 4.44, 9.53], [-3.83, 4.44, 11.88], [-5.75, 5.55, 12.66], [-5.76, 5.54, 15.0], [-5.76, 3.33, 15.79], [-5.76, 3.33, 18.14], [-3.84, 4.43, 18.92], [-3.84, 4.43, 21.28], [-5.76, 5.54, 22.06], [-5.76, 5.54, 24.41], [-5.76, 3.33, 25.2], [-5.75, 3.31, 27.54], [-3.86, 4.42, 28.36], [-3.96, 4.35, 30.75], [-5.78, 5.54, 31.69], [-5.75, 3.33, 7.28], [-7.67, 0.0, 8.77], [-5.75, 1.11, 9.53], [-5.75, 1.11, 11.88], [-7.67, 2.22, 12.66], [-0.0, 2.22, 15.0], [-7.68, -0.0, 15.79], [-7.68, -0.0, 18.14], [-5.76, 1.11, 18.92], [-5.76, 1.11, 21.28], [-7.68, 2.22, 22.06], [-7.68, 2.22, 24.41], [-7.68, -0.0, 25.2], [-7.68, 0.0, 27.55], [-5.77, 1.11, 28.37], [-5.69, 1.05, 30.75], [-7.66, 2.22, 31.37], [-7.67, 0.01, 7.28], [-1.91, 3.33, 8.77], [-7.67, 4.44, 9.53], [-7.67, 4.44, 11.88], [-1.91, 5.55, 12.66], [-1.92, 5.54, 15.0], [-1.92, 3.33, 15.79], [-1.92, 3.33, 18.14], [-0.0, 4.43, 18.92], [-0.0, 4.43, 21.28], [-1.92, 5.54, 22.06], [-1.92, 5.54, 24.41], [-1.92, 3.33, 25.2], [-1.94, 3.33, 27.54], [-7.68, 4.43, 28.28], [-7.6, 4.47, 30.62], [-1.97, 5.49, 30.94], [-1.91, 3.33, 7.28], [-4.52, 4.92, 50.27], [-3.82, 1.57, 50.32], [-2.5, 2.69, 49.18], [-6.66, 1.93, 48.57], [-7.33, 5.23, 48.37], [-3.51, 3.36, 47.48], [-2.66, 0.04, 47.36], [-6.19, 5.85, 46.73], [-7.35, 0.57, 45.66], [-0.88, 3.93, 45.38], [-4.73, 2.64, 44.49], [-3.5, 5.94, 44.23], [-2.33, 0.68, 43.19], [-6.47, 6.45, 42.59], [-7.37, 3.08, 42.33], [-3.47, 1.35, 41.58], [-2.62, 4.64, 41.32], [-6.18, 3.76, 40.75], [-7.32, 5.15, 39.68], [-0.88, 1.82, 39.42], [-4.69, 0.47, 38.58], [-3.5, 3.78, 38.26], [-2.4, 5.2, 37.18], [-6.44, 4.37, 36.57], [-7.31, 1.11, 36.42], [-3.62, 5.87, 35.63], [-3.0, 2.54, 35.2], [-6.29, 1.61, 34.7], [-0.05, 2.68, 33.55], [-0.82, 6.02, 33.99]], "relaxed_positions_A": [[-3.83, 0.0, 8.77], [-1.91, 1.11, 9.53], [-1.91, 1.11, 11.88], [-3.83, 2.22, 12.66], [-3.84, 2.22, 15.0], [-3.84, 0.0, 15.79], [-3.84, 0.0, 18.14], [-1.92, 1.11, 18.92], [-1.92, 1.11, 21.28], [-3.84, 2.22, 22.06], [-3.84, 2.22, 24.41], [-3.84, 0.0, 25.2], [-3.84, 6.66, 27.56], [-1.92, 1.13, 28.3], [-2.09, 1.07, 30.65], [-3.93, 2.04, 31.78], [-3.83, 0.01, 7.28], [-5.75, 3.33, 8.77], [-3.83, 4.44, 9.53], [-3.83, 4.44, 11.88], [-5.75, 5.55, 12.66], [-5.76, 5.54, 15.0], [-5.76, 3.33, 15.79], [-5.76, 3.33, 18.14], [-3.84, 4.43, 18.92], [-3.84, 4.43, 21.28], [-5.76, 5.54, 22.06], [-5.76, 5.54, 24.41], [-5.76, 3.33, 25.2], [-5.69, 3.33, 27.57], [-3.76, 4.48, 28.43], [-4.08, 4.21, 30.89], [-5.89, 5.45, 31.7], [-5.75, 3.33, 7.28], [-7.67, 0.0, 8.77], [-5.75, 1.11, 9.53], [-5.75, 1.11, 11.88], [-7.67, 2.22, 12.66], [0.0, 2.22, 15.0], [-7.68, 0.0, 15.79], [-7.68, 0.0, 18.14], [-5.76, 1.11, 18.92], [-5.76, 1.11, 21.28], [-7.68, 2.22, 22.06], [-7.68, 2.22, 24.41], [-7.68, 0.0, 25.2], [-7.67, 0.02, 27.55], [-5.76, 1.11, 28.38], [-5.75, 0.95, 30.74], [-7.73, 2.1, 31.33], [-7.67, 0.01, 7.28], [-1.91, 3.33, 8.77], [-7.67, 4.44, 9.53], [-7.67, 4.44, 11.88], [-1.91, 5.55, 12.66], [-1.92, 5.54, 15.0], [-1.92, 3.33, 15.79], [-1.92, 3.33, 18.14], [0.0, 4.43, 18.92], [0.0, 4.43, 21.28], [-1.92, 5.54, 22.06], [-1.92, 5.54, 24.41], [-1.92, 3.33, 25.2], [-1.9, 3.34, 27.54], [-7.64, 4.44, 28.27], [-7.7, 4.36, 30.62], [-2.12, 5.37, 30.75], [-1.91, 3.33, 7.28], [-4.62, 4.94, 50.2], [-3.92, 1.6, 50.26], [-2.59, 2.71, 49.12], [-6.76, 1.95, 48.51], [-7.42, 5.26, 48.31], [-3.61, 3.39, 47.42], [-2.76, 0.06, 47.29], [-6.28, 5.88, 46.67], [-7.45, 0.6, 45.6], [-0.97, 3.96, 45.32], [-4.82, 2.66, 44.42], [-3.6, 5.97, 44.17], [-2.42, 0.7, 43.13], [-6.57, 6.47, 42.52], [-7.46, 3.1, 42.27], [-3.57, 1.37, 41.52], [-2.72, 4.66, 41.26], [-6.28, 3.78, 40.68], [-7.42, 5.17, 39.62], [-0.97, 1.85, 39.35], [-4.79, 0.47, 38.52], [-3.62, 3.76, 38.22], [-2.47, 5.17, 37.18], [-6.54, 4.35, 36.5], [-7.44, 1.05, 36.4], [-3.69, 5.88, 35.63], [-3.07, 2.54, 35.19], [-6.38, 1.54, 34.69], [-0.12, 2.62, 33.51], [-0.96, 6.01, 33.84]], "largest_force_eV_per_A": 0.078}, "spins_of_the_dangling_bonds": ["from a start with opposed spins, and in our DFT code's spheres, the 4 atoms with dangling bonds on Si's joining face keep 0.23 µB, of both signs, when it's bare, and next to none in the joined cell", "spin on the dangling bonds of its joining face lowers Si's bare slab by 0.21 J/m², once it's relaxed again", "starting the dangling bonds with spin lowers the joined cell by next to nothing"], "notes_on_the_results": {"warnings": ["Alone, the slab of Si isn't fully reconstructed, and only its spins keep states out of the depths of its gap. Its bare levels, the dipole and the work may therefore be far from a real surface's, and so may the line-up where the crystals hardly bond.", "The dangling bonds' spins were started only in the collinear ways that the method names, on structures that were found without them. r²SCAN often favours magnetism too much, and the real face may have none."]}, "run_times": ["structure search with the learned potential PET-MAD and D3 (98 atoms): 129 s on 16 vCPUs (Intel Xeon).", "r²SCAN+rVV10 potentials and edges of a bulk crystal in our DFT code, 2 runs (2 to 10 atoms): 5 to 9 s each on 16 vCPUs (AMD EPYC, Intel Xeon).", "HSE06 band edges of a bulk crystal in our DFT code, 2 runs (2 to 10 atoms): 6 to 13 s each on 16 vCPUs (AMD EPYC, Intel Xeon).", "r²SCAN+rVV10 relaxation of a slab in our DFT code, 3 runs (30 to 98 atoms): 31 to 194 s each on 16 vCPUs (AMD EPYC).", "r²SCAN+rVV10 single point of a slab in our DFT code, 3 runs (30 to 98 atoms): 16 to 77 s each on 16 vCPUs (AMD EPYC).", "r²SCAN+rVV10 single point of a slab, from further starts of its spins, in our DFT code, 4 runs (68 to 98 atoms): 48 to 174 s each on 16 vCPUs (AMD EPYC, Intel Xeon).", "r²SCAN+rVV10 relaxation of a slab, from further starts of its spins, in our DFT code (68 atoms): 92 s on 16 vCPUs (AMD EPYC).", "HSE06 band edges of Si, at listed points and over the zone, in our DFT code (2 atoms): 7 s on 16 vCPUs (AMD EPYC).", "HSE06 band edges of Rb₂S₃, at listed points and over the zone, in our DFT code (10 atoms): 16 s on 16 vCPUs (AMD EPYC)."]}